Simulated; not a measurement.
{"material": "Fm-3m Cu(100) on P2₁ HfZrO₄(001) [ferroelectric hafnia (100)]", "family": "metals on semiconductors and insulators", "design": {"substrate": "HfZrO4 P2_1", "film": "Cu", "fit": 1}, "method": "One abrupt interface between two stoichiometric slabs in vacuum, at 0 K, with the film strained to the substrate. Indices are on the axes of each space group's standard setting. Each crystal was relaxed beforehand in r²SCAN+rVV10 in VASP. The learned potential PET-MAD ranked its faces and endings, and with D3 chose the arrangement, and but for magnetic metals and some other magnets set the film's thinning and inner displacements and each slab's far face, which DFT holds as they are. r²SCAN+rVV10 in our DFT code (PAW, 480 eV, dipole correction) relaxed up to 6 Å on each side of the interface, and the same atoms of each slab alone, for up to three pairs of endings. The values are those of the pair with the highest work of separation less the cost of its two cuts, which is the potential's less what the bare slabs gain in DFT. Band edges are those of the unstrained bulk crystals in HSE06, plus any spin–orbit shift from r²SCAN in VASP, lined up by the atoms' potentials in each slab's middle, and followed to the interface along any field there.", "check_against_measurements": {"summary": "The barriers were compared with published measurements on 249 pairs, whatever face was measured and with a pair's two barriers related by its measured gap, and were 0.45 eV off for electrons and 0.53 for holes (root mean square), with the largest misses on wide gaps. Their differences between two substrates under one metal beat predicting none, though for electrons only narrowly without the gaps of over 5 eV, but those between two metals on one substrate didn't: they were 0.44 eV off against 0.38, though 70% of those measured at 0.2 eV or more had the right sign. The works were compared with those of 62 pairs, mostly from liquid drops on ceramics or glass and then raised by 28% (the median by which the solid metals' calculated surface energies exceed their liquids' measured surface tensions), and were 0.76 J/m² too high on average, most of all on nitrides, SiC and diamond, and their differences were worse than predicting none (1.04 against 0.54 J/m²). The dipole is unchecked. Where two metals' barriers were calculated to differ by 0.65 eV or more, the measured difference was typically a third of that, so a ranking of metals is the calculation's, and may not hold in real contacts. The 25 electron barriers that were calculated at 0.6 eV or less, with 1.5 eV or more for holes, were 0.5 eV too low on average. About a fifth of the library was added after this comparison: most of its magnets, ordered alloys and semimetals, every crystal of over 24 atoms, and those with Pr, Nd or a noble gas. Eleven electron barriers with those metals, seven of them Cr's, were then 0.77 eV off, or 0.43 without Cr on BN, which was 2.2 eV too low. Three more were stopped unfinished.", "properties": {"electron barrier": {"bar": "missed, with an error in a change of substrate of 0.63 eV, against a bar of 0.40 and 1.31 for predicting no change", "least_change_taken_as_resolved": "0.65 eV"}, "hole barrier": {"bar": "missed, with an error in a change of substrate of 0.80 eV, against a bar of 0.40 and 1.71 for predicting no change", "least_change_taken_as_resolved": "0.8 eV"}}, "failed": {"a barrier's change between two metals on one substrate": "an error of 0.44 eV, against a bar of 0.40 and 0.38 for predicting no change", "work of separation": "an error in a change of 1.04 J/m², against a bar of 0.45 and 0.54 for predicting no change"}}, "warnings": ["Under this face, HfZrO₄'s ordered cell has planes with unlike shares of Hf and Zr, where a random alloy's are alike. So its bare levels and the values belong to this ordering and ending, and needn't be the alloy's.", "HfZrO₄ is a small ordered cell, which stands for a crystal whose mixed atoms are usually disordered. Its gap and band edges may differ from a random one's by a few tenths of an eV.", "Nothing tests how far the two crystals would react in time, or whether this interface could be grown. Other faces, endings or oxygen contents can give very different values."], "caution": "Some of these results are doubtful; see the notes after them.", "substrate": {"formula": "HfZrO4", "space_group": "P2_1", "lattice_lengths_A": [5.039, 5.06, 5.247], "face": "(001)", "cells_in_the_ending": 1, "outer_planes_before_relaxing": "O, O at 0.5 Å, Hf at 1.0 Å, Hf at 1.4 Å (the cut goes through a plane of O₂, and leaves it partly filled, with O)", "on_the_relaxed_bare_face": "each element's outermost atom lies at a depth of 0.0 Å for O, 0.9 Å for Hf and 3.5 Å for Zr", "hse06_gap_eV": 5.72, "r2scan_rvv10_gap_without_spin_orbit_coupling_eV": 4.6, "spin_orbit_coupling_included": true, "bare_ionisation_energy_eV": 8.74, "bare_electron_affinity_eV": 3.02}, "film": {"formula": "Cu", "space_group": "Fm-3m", "lattice_lengths_A": [3.569, 3.569, 3.569], "face": "(100)", "cells_in_the_ending": 1, "outer_planes_before_relaxing": "Cu, Cu at 1.8 Å", "note": "The lattice lengths are the unstrained crystal's, and the bare levels the strained film's.", "bare_work_function_eV": 4.56}, "fit": "4 cells of Cu(100) on 1 of HfZrO₄(001), with [01-1] along [100], in 25.5 Å² and 76 atoms; the film is strained by +0.2% and −0.2% in the plane and +0.0% along its normal", "values": {"electron_barrier_eV": 1.34, "hole_barrier_eV": 4.38, "work_of_separation_J_per_m2": 1.16, "shortest_distance_across_A": 2.03, "interface_dipole_eV": 0.2}, "standard_errors": {"work_of_separation_J_per_m2": 0.01, "electron_barrier_eV": 0.09, "hole_barrier_eV": 0.09, "shortest_distance_across_A": 0.01}, "definitions": {"electron_barrier_eV": "The substrate's conduction edge less the Fermi level.", "hole_barrier_eV": "The Fermi level less the substrate's valence edge.", "work_of_separation_J_per_m2": "The energy to part the interface into two relaxed slabs, with the film still strained.", "shortest_distance_across_A": "The shortest distance between an atom of the substrate and one of the film.", "interface_dipole_eV": "How far joining raises the film's levels against the substrate's, from where a common vacuum level puts them.", "standard_errors": "Rough allowances for tied endings, a field in a slab, charge in r²SCAN's bands or a semimetal's gap on the k-mesh. They aren't statistical, and leave out the method's own error."}, "search": ["the learned potential PET-MAD, with D3's dispersion, relaxed 32 placings of 2 pairs of endings, and has a work of separation of 1.51 J/m² for this one", "HfZrO₄ ends, before relaxing and in one cell of its face, in O, O at 0.5 Å, Hf at 1.0 Å, Hf at 1.4 Å (the cut goes through a plane of O₂, and leaves it partly filled, with O)", "HfZrO₄'s indices are on its ordered cell's axes, and its (001) is the (100) face of its parent ferroelectric hafnia"], "other_endings": ["in the same DFT with HfZrO₄ ending in O, O at 0.5 Å, Zr at 1.1 Å, Zr at 1.4 Å (the cut goes through a plane of O₂, and leaves it partly filled, with O), which ranks 0.02 J/m² behind: electron barrier 1.51 eV, hole barrier 4.21 eV, dipole +0.19 eV and work of separation 1.13 J/m², with a bare ionisation energy of 8.58 eV for HfZrO₄ and Cu–O nearest across (its joined cell's furthest atom, of O, moved 0.36 Å)", "another pair of endings ties with the first, in this ranking or in the potential's alone, so its values could have come first"], "bonding": "shortest distance across 2.03 Å (Cu–O, the film's atom first); contacts within 1.17 times their covalent radii and 0.7 Å of both atoms' shortest: Cu–O 11.8 per nm² at 2.03–2.21 Å, Cu–Hf 3.9 per nm² at 3.03 Å", "structure": {"cell_A": [[5.039, 0.0, 0.0], [0.0, 5.06, 0.0], [0.0, 0.0, 46.08]], "symbols": "O O Zr Zr O O O O Hf Hf O O O O Zr Zr O O O O Hf Hf O O O O Zr Zr O O O O Hf Hf O O O O Zr Zr O O O O Hf Hf O O Cu Cu Cu Cu Cu Cu Cu Cu Cu Cu Cu Cu Cu Cu Cu Cu Cu Cu Cu Cu Cu Cu Cu Cu Cu Cu Cu Cu", "substrate_atoms": 48, "positions_from_the_learned_potential_A": [[5.01, 1.25, 6.67], [2.55, 3.94, 6.84], [3.82, 2.53, 7.62], [1.22, 0.05, 7.77], [2.29, 1.61, 8.48], [4.96, 3.79, 8.75], [4.92, 1.27, 9.27], [2.31, 4.19, 9.59], [1.2, 2.53, 10.2], [3.86, 0.02, 10.52], [2.83, 1.75, 11.09], [0.19, 3.79, 11.5], [0.18, 1.27, 11.82], [2.89, 4.36, 12.31], [3.86, 2.51, 12.84], [1.18, 5.04, 13.17], [2.14, 1.83, 13.7], [4.84, 3.78, 14.24], [4.83, 1.25, 14.41], [2.17, 4.34, 14.94], [1.16, 2.52, 15.46], [3.87, 5.05, 15.79], [2.86, 1.8, 16.32], [0.2, 3.78, 16.84], [0.19, 1.25, 17.01], [2.9, 4.36, 17.55], [3.86, 2.51, 18.08], [1.18, 5.04, 18.41], [2.14, 1.83, 18.95], [4.84, 3.78, 19.49], [4.83, 1.25, 19.66], [2.17, 4.34, 20.18], [1.16, 2.52, 20.71], [3.87, 5.05, 21.04], [2.86, 1.8, 21.56], [0.19, 3.78, 22.09], [0.17, 1.25, 22.35], [2.86, 4.31, 22.82], [3.83, 2.52, 23.33], [1.17, 5.02, 23.65], [2.21, 1.72, 24.25], [4.91, 3.74, 24.68], [4.9, 1.18, 25.14], [2.26, 4.18, 25.47], [1.23, 2.51, 25.98], [3.85, 4.97, 26.31], [2.63, 1.46, 26.93], [4.97, 3.51, 27.23], [4.99, 2.05, 39.41], [1.21, 0.78, 37.7], [4.99, 2.05, 35.92], [1.21, 0.78, 34.17], [4.99, 2.05, 32.44], [1.19, 0.81, 30.64], [4.99, 2.05, 28.84], [2.47, 2.05, 39.41], [3.73, 0.78, 37.7], [2.47, 2.05, 35.92], [3.73, 0.78, 34.17], [2.47, 2.04, 32.42], [3.75, 0.8, 30.65], [2.48, 2.01, 28.85], [4.99, 4.58, 39.41], [1.21, 3.31, 37.7], [4.99, 4.58, 35.92], [1.21, 3.31, 34.17], [4.99, 4.57, 32.4], [1.21, 3.29, 30.65], [4.99, 4.65, 28.91], [2.47, 4.58, 39.41], [3.73, 3.31, 37.7], [2.47, 4.58, 35.92], [3.73, 3.31, 34.17], [2.47, 4.59, 32.41], [3.73, 3.29, 30.66], [2.47, 4.55, 29.01]], "relaxed_positions_A": [[5.01, 1.25, 6.67], [2.55, 3.94, 6.84], [3.82, 2.53, 7.62], [1.22, 0.05, 7.77], [2.29, 1.61, 8.48], [4.96, 3.79, 8.75], [4.92, 1.27, 9.27], [2.31, 4.19, 9.59], [1.2, 2.53, 10.2], [3.86, 0.02, 10.52], [2.83, 1.75, 11.09], [0.19, 3.79, 11.5], [0.18, 1.27, 11.82], [2.89, 4.36, 12.31], [3.86, 2.51, 12.84], [1.18, 5.04, 13.17], [2.14, 1.83, 13.7], [4.84, 3.78, 14.24], [4.83, 1.25, 14.41], [2.17, 4.34, 14.94], [1.16, 2.52, 15.46], [3.87, 5.05, 15.79], [2.86, 1.8, 16.32], [0.2, 3.78, 16.84], [0.19, 1.25, 17.01], [2.9, 4.36, 17.55], [3.86, 2.51, 18.08], [1.18, 5.04, 18.41], [2.14, 1.83, 18.95], [4.84, 3.78, 19.49], [4.83, 1.25, 19.66], [2.17, 4.34, 20.18], [1.16, 2.52, 20.71], [3.87, 5.05, 21.04], [2.86, 1.8, 21.56], [0.2, 3.79, 22.05], [0.17, 1.25, 22.33], [2.88, 4.33, 22.8], [3.85, 2.53, 23.36], [1.19, 5.04, 23.67], [2.2, 1.76, 24.21], [4.91, 3.76, 24.64], [4.92, 1.2, 25.12], [2.26, 4.22, 25.46], [1.22, 2.55, 26.0], [3.85, 5.01, 26.34], [2.67, 1.53, 26.88], [4.97, 3.55, 27.2], [4.99, 2.06, 39.47], [1.21, 0.79, 37.75], [4.99, 2.06, 35.97], [1.21, 0.79, 34.22], [4.99, 2.06, 32.46], [1.2, 0.82, 30.65], [5.0, 2.06, 28.84], [2.47, 2.06, 39.47], [3.73, 0.79, 37.75], [2.47, 2.06, 35.97], [3.73, 0.79, 34.22], [2.47, 2.05, 32.45], [3.75, 0.81, 30.66], [2.48, 2.03, 28.84], [4.99, 4.59, 39.47], [1.21, 3.32, 37.75], [4.99, 4.59, 35.97], [1.21, 3.32, 34.22], [4.99, 4.58, 32.43], [1.21, 3.3, 30.66], [4.99, 4.66, 28.92], [2.47, 4.59, 39.47], [3.73, 3.32, 37.75], [2.47, 4.59, 35.97], [3.73, 3.32, 34.22], [2.47, 4.6, 32.44], [3.73, 3.3, 30.67], [2.48, 4.56, 29.0]], "largest_force_eV_per_A": 0.018}, "notes_on_the_results": {"known_limit": "Against measurements of liquid metals on crystals with a gap, this method's works of separation did worse than predicting no change. They are those of ideal, clean faces, and can be many times the measured ones, above all on diamond, SiC and nitrides. ", "warnings": ["HfZrO₄'s bare levels, and so the dipole, are those of its partly filled plane, and may be far from a real surface's. So may the line-up, where the crystals hardly bond."]}, "run_times": ["structure search with the learned potential PET-MAD and D3 (76 atoms): 156 s on 16 vCPUs (AMD EPYC).", "r²SCAN+rVV10 potentials and edges of a bulk crystal in our DFT code (12 atoms): 9 s on 16 vCPUs (AMD EPYC).", "HSE06 band edges of a bulk crystal in our DFT code (12 atoms): 15 s on 16 vCPUs (Intel Xeon).", "r²SCAN+rVV10 relaxation of a slab in our DFT code, 5 runs (28 to 76 atoms): 31 to 508 s each on 16 vCPUs (AMD EPYC).", "r²SCAN+rVV10 single point of a slab in our DFT code, 5 runs (28 to 76 atoms): 30 to 238 s each on 16 vCPUs (AMD EPYC)."]}